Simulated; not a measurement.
{"formula": "BaSrBi2O6", "space_group": "P2_1", "property": "Seebeck coefficient against doping and temperature", "of": {"carriers": "electrons"}, "method": {"name": "Boltzmann equation at a constant relaxation time, on HSE06's bands with spin–orbit coupling, as our own script fitted them to its levels and r²SCAN's", "program": "The DFT code and BoltzTraP2 26.3.1", "known_error": "In our tests on 16 doped crystals with gaps under 1 eV in r²SCAN, it missed 66 measured coefficients by 20 μV/K in the median, and nine in ten by under 70. Our checks add no k-points between the lines that a note describes, so a value can occasionally be off by several times what they show, above all where many bands cross near an edge, as in a supercell."}, "notes": ["Each mass is that of one parabolic band with as many electrons and the same conductivity or Seebeck coefficient. Those are of the electrons alone, and count the undoped crystal's own among them.", "The values without an axis are for grains of all orientations side by side. In so low a symmetry the axes are the conductivity's principal ones, which are found anew at each doping and temperature.", "While one sign of carrier conducts, the coefficient depends on how the relaxation time changes with energy, and not on its length. The second set of values has scattering in proportion to the density of states, which in doped crystals missed measurements by more, nearly always falling short, and sometimes had the wrong sign.", "Doping only moves the Fermi level in the static crystal's bands, which is crude at 10²¹ per cm³. Phonon drag and polarons are left out, and whether the crystal can be so doped or so heated isn't calculated.", "The remaining notes are on the crystal's structure and ground state.", "With spin–orbit coupling a gap in r²SCAN is usually too narrow, so it needn't be nearer the real one than the gap without."], "caution": "Some of these results are doubtful; see the notes after them.", "values": {"net_doping_per_cm3": [1e+18, 1e+19, 1e+20, 1e+21], "seebeck_coefficient_microvolt_per_K": {"300 K": [-360, -174, -74, -30], "600 K": [-474, -283, -142, -58], "900 K": [-524, -365, -199, -83]}, "seebeck_coefficient_with_scattering_by_density_of_states_microvolt_per_K": {"300 K": [-314, -129, -19, -9], "600 K": [-394, -200, -52, -16], "900 K": [-446, -258, -93, -25]}, "seebeck_coefficient_by_axis_microvolt_per_K": {"best conducting": {"300 K": [-360, -174, -73, -29], "600 K": [-472, -282, -139, -56], "900 K": [-524, -361, -194, -80]}, "second": {"300 K": [-360, -174, -74, -33], "600 K": [-477, -286, -146, -63], "900 K": [-513, -371, -206, -88]}, "third": {"300 K": [-361, -175, -75, -28], "600 K": [-474, -283, -142, -55], "900 K": [-537, -364, -198, -79]}}, "conductivity_over_relaxation_time_1e18_per_ohm_m_s": {"300 K": [0.077, 0.78, 7.0, 57], "600 K": [0.074, 0.74, 6.9, 56], "900 K": [0.075, 0.69, 6.6, 53]}, "conductivity_over_relaxation_time_by_axis_1e18_per_ohm_m_s": {"best conducting": {"300 K": [0.092, 0.93, 8.4, 62], "600 K": [0.088, 0.88, 8.1, 61], "900 K": [0.087, 0.81, 7.6, 58]}, "second": {"300 K": [0.07, 0.7, 6.4, 58], "600 K": [0.068, 0.67, 6.4, 57], "900 K": [0.07, 0.64, 6.2, 55]}, "third": {"300 K": [0.07, 0.7, 6.3, 51], "600 K": [0.067, 0.66, 6.2, 49], "900 K": [0.066, 0.62, 5.9, 47]}}, "undoped_seebeck_coefficient_microvolt_per_K": {"600 K": -321, "900 K": -221}, "undoped_seebeck_coefficient_with_scattering_by_density_of_states_microvolt_per_K": {"600 K": -810, "900 K": -532}, "undoped_seebeck_coefficient_by_axis_microvolt_per_K": {"best conducting": {"600 K": -360, "900 K": -262}, "second": {"600 K": -65, "900 K": -67}, "third": {"600 K": -646, "900 K": -380}}, "undoped_conductivity_over_relaxation_time_1e18_per_ohm_m_s": {"600 K": 0.00049, "900 K": 0.023}, "undoped_conductivity_over_relaxation_time_by_axis_1e18_per_ohm_m_s": {"best conducting": {"600 K": 0.00057, "900 K": 0.026}, "second": {"600 K": 0.00055, "900 K": 0.025}, "third": {"600 K": 0.00036, "900 K": 0.018}}, "undoped_carriers_of_each_sign_per_cm3": {"600 K": 4700000000000000.0, "900 K": 2.3e+17}, "fermi_level_above_the_conduction_band_bottom_eV": {"300 K": [-0.04, 0.03, 0.19, 0.5], "600 K": [-0.14, -0.02, 0.16, 0.49], "900 K": [-0.27, -0.09, 0.12, 0.48]}, "conductivity_mass_in_electron_masses": {"300 K": [0.36, 0.36, 0.4, 0.5], "600 K": [0.38, 0.38, 0.41, 0.51], "900 K": [0.4, 0.41, 0.43, 0.53]}, "seebeck_mass_in_electron_masses": {"300 K": [0.35, 0.36, 0.55, 1.0], "600 K": [0.43, 0.45, 0.61, 0.99], "900 K": [0.56, 0.57, 0.68, 0.96]}, "highest_power_factor_over_relaxation_time_1e10_W_per_m_K2_s": {"300 K": 5.7, "600 K": 20, "900 K": 39}, "doping_at_that_power_factor_per_cm3": {"300 K": 6e+20, "600 K": 6e+20, "900 K": 6e+20}, "seebeck_coefficient_at_that_power_factor_microvolt_per_K": {"300 K": -41, "600 K": -77, "900 K": -105}, "with_a_coefficient_of_at_least_100_microvolt_per_K": {"highest_power_factor_over_relaxation_time_1e10_W_per_m_K2_s": {"300 K": 2.7, "600 K": 19}, "doping_at_that_power_factor_per_cm3": {"300 K": 3e+19, "600 K": 3e+20}, "seebeck_coefficient_at_that_power_factor_microvolt_per_K": {"300 K": -102, "600 K": -100}}, "gap_of_these_bands_eV": 1.01}, "structure": {"cell": {"a": 6.044, "b": 6.135, "c": 8.67, "beta": 90.56}, "sites": [["Ba", "2a", 0.2417, 0, 0.0014], ["Sr", "2a", 0.2616, 0.9242, 0.5], ["Bi", "2a", 0.2472, 0.4691, 0.2604], ["Bi", "2a", 0.2482, 0.4681, 0.7407], ["O", "2a", 0.0378, 0.7737, 0.7784], ["O", "2a", 0.0523, 0.7549, 0.2186], ["O", "2a", 0.1491, 0.5071, 0.4962], ["O", "2a", 0.3175, 0.4534, 0.0224], ["O", "2a", 0.4436, 0.193, 0.3128], ["O", "2a", 0.4763, 0.1717, 0.6884]], "relaxed_in": "r²SCAN", "starting_structure": "a guess, made by putting other elements into another crystal's structure, and relaxing or resizing it with learned potentials"}, "ground_state": {"method": "r²SCAN", "program": "dft", "energy_above_hull_meV_per_atom": 4, "magnetic_order": "none"}, "notes_on_the_results": {"notes": ["The bands are r²SCAN's, corrected by a fit to HSE06's own levels at 36 k-points. Near the edges the fit misses a point that is left out of it by about 4 meV, on average.", "The bands have a gap of 1.01 eV, against a gap of 0.59 eV in r²SCAN with spin–orbit coupling.", "Within 0.3 eV of their bottom, the conduction bands have minima at a point near k = (0.47, 0, −0.48) (2 valleys, in one spin–orbit branch), at a point near k = (0.47, 0, −0.46) (2 valleys, in one spin–orbit branch, 0.13 eV higher) and at the zone-boundary point k = (0, 0.5, 0.5) (one valley, 0.23 eV higher). Here k is in the reciprocal axes of the conventional cell. Valleys with a barrier of under 15 meV between them count as one. Where the coupling parts the spins, a valley that is named for a point may lie beside it. Where two bands cross, the interpolation can make the crossing look like a valley.", "The sums count the calculated bands' states within 1.2 eV of the band edges, with BoltzTraP2's limit on the Fermi function's argument (fd._FD_XMAX) set to 60. For the second set, our script finds the mean squared velocity at each energy in bins of 0.005 meV, on up to eight randomly shifted k-meshes.", "BoltzTraP2 interpolated the bands from 1,599 k-points that symmetry leaves distinct, and misses further points near the edges by about 1 meV. The crystal's lattice planes lie up to 8.7 Å apart, so each k-point near a band edge was put on a line of 12 across the zone, at right angles to those planes. As a check, the sums were repeated with lines of half as many, and with a Fourier series that is smoother from one line to the next, each time with other random shifts. That changes the given tables of Seebeck coefficients and conductivities by 2% or less, with a coefficient's size taken as at least 86 μV/K and at most 500.", "The undoped crystal's own electrons and holes change the coefficient by 10 μV/K or more up to 10¹⁸ per cm³ at 900 K, and the second set's often at heavier doping and lower temperature too. Those values hang on the gap, and on giving electrons and holes the same relaxation time.", "The undoped values hang on the gap, and the coefficient above all on the assumption that electrons and holes have the same relaxation time. At 600 K they hold only for a perfect crystal, since a real one's defects can outnumber so few carriers. At 300 K so few carriers cross the gap that they aren't given.", "The highest power factor is sought among the dopings of 10¹⁷ to 10²¹ per cm³ that give the coefficient the carriers' own sign, and leave the Fermi level within 0.5 eV of the gap. At 300 and 600 K its coefficient is under 100 μV/K in size, so the carriers' own conduction of heat would leave a poor thermoelectric.", "The remaining notes are on the crystal's structure and ground state.", "At its size, the gap in r²SCAN is typically 20 to 40% too narrow, by our tests, and can be under half the real one."]}, "run_times": {"this_property": ["r²SCAN+SOC single point with band energies, 13 runs (20 atoms, 60 k-points): from 27 s (bands at 4 k-points) to 2.3 min (bands at 85 k-points) on 16 vCPUs, summing to 22 min.", "Gaussian-process model of a hybrid's correction to the bands, 3 runs: 2 s each on 4 vCPUs (AMD EPYC), summing to 6 s.", "HSE06+SOC single point with band energies, 3 runs (20 atoms, 12 k-points, light settings): from 2.1 min (bands at 9 k-points) to 3.0 min (bands at 12 k-points) on 32 vCPUs (Intel Xeon), summing to 7.2 min.", "r²SCAN+SOC single point with band energies, 11 runs (20 atoms, 60 k-points): from 2.2 min to 4.5 min (both of those: bands at 87 k-points) on 16 vCPUs (Intel Xeon), summing to 37 min.", "BoltzTraP2, band interpolation and Boltzmann transport, 3 runs (20 atoms, 8 bands): from 38 s (1,599 irreducible k-points) to 77 s (1,303 irreducible k-points) on 4 vCPUs (AMD EPYC), summing to 3.0 min.", "BoltzTraP2, band interpolation and search for valleys (20 atoms, 8 bands, 649 irreducible k-points): 31 s on 4 vCPUs (AMD EPYC).", "Together these used 20 vCPU-hours."]}}